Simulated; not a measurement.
{"step": "NH2NH* → NH2* + NH*", "face": "Rh(211)", "method": "r²SCAN+rVV10 single points in two plane-wave PAW programs, our DFT code and VASP 6.6.1 (at 600 eV, mostly on its GW or hard potentials, with real-space projectors and from a rough start in RPBE), on a saddle and the minima on its two sides, as rev-vdW-DF2 made them from a learned potential's path. They share the slab of 72 atoms, the k-mesh and the smearing. Both values are without spin, so that they can be compared. rev-vdW-DF2 found no moment at the saddle, though r²SCAN may have a lower, magnetic state. The minima needn't be the lowest states of the reactants and products, and a star marks what is adsorbed. This tests the programs, and says nothing of the functional's own error.", "bonded": {"before": "N to 2 Rh; N to 1 Rh", "top": "N to 2 Rh; N to 1 Rh", "after": "N to 2 Rh; N to 1 Rh"}, "top_above_the_minimum_before_it_eV": {"our DFT code": 0.722, "VASP": 0.722, "difference": "0.000 eV, 0.0% of their mean size"}, "top_above_the_minimum_after_it_eV": {"our DFT code": 0.539, "VASP": 0.539, "difference": "0.000 eV, 0.0% of their mean size"}, "run_times": ["r²SCAN+rVV10 single point on a slab in our DFT code, with a search for lower electronic states, 3 runs (77 atoms): 144 to 884 s each on 16 vCPUs (AMD EPYC, Intel Xeon)."]}